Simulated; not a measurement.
{"reaction": "NbH3Cp2 + OH → NbH2Cp2 + H2O", "what": "Abstraction in the gas: OH takes H from Nb.", "abbreviations": {"Cp": "cyclopentadienyl, C5H5"}, "about": "One reaction of two uncharged molecules in the gas. The first is a precursor for atomic layer or chemical vapour deposition, a fragment of one or the product of its earlier exchanges, and the other a co-reactant, etchant, by-product or radical that it may meet. Such reactions run where doses overlap, and are only analogues of those on a surface. The reaction was listed by rule, so the same pair may react faster in another way, and its molecules may never have been made. Each is taken as a monomer, though some, such as BH3 and many of Al's, dimerise. Formulas show which atoms are joined, and no multiple bonds.", "method": {"program": "PySCF 2.15.1, in Gaussian basis sets with density fitting. Elements beyond Kr have scalar-relativistic core potentials, and lighter ones no relativity.", "search": "The learned potential OrbMol-v2 searched each molecule's shapes, conformers and spins. It sought the path from random guesses with the bonds half made, and by drawing the free molecules together, and followed each saddle down on both sides. Isomers of one complex are taken to interconvert freely.", "structures": "The lowest few forms of each molecule and the lowest path's saddles were relaxed in ωB97X-D3(BJ), in def2-TZVP with def2-SVP on C and H. So were that path's intermediates, and the reactants' complex and the deepest one where the potential binds them by over 34 kJ/mol, in one whole spin. That functional also gave the harmonic vibrations (by finite differences), the dipoles, the Mayer bond orders and the Hirshfeld charges, whose free atoms are spherical, spin-restricted Hartree–Fock ones.", "energies": "Single points on those structures in def2-TZVPD, with no counterpoise correction. ωB97M-V is the main method, and each molecule has the spin that is lowest in it. Open shells are unrestricted, and so is a singlet saddle, pair's complex or molecule with a partly filled d shell, where ωB97X-D3(BJ) finds that lower. Those states were tested for stability only in that functional, from which the others start. The d⁰ molecules of Cr, Ru and Os were tested too, unless a doubt says otherwise, but are taken as open shells only where all four functionals prefer that by 8 kJ/mol or more, since exact exchange favours it. Other singlet molecules are restricted and untested. r²SCAN has no exact exchange, and usually puts barriers too low. Spin–orbit coupling is left out, but for the levels of free O, OH and halogen atoms, which are from separate first-order PBE0 runs in our DFT code.", "thermal_terms": "Ideal gases at 1 bar, of rigid rotors with unscaled harmonic vibrations, each in one conformer. The entropy of modes under about 100 cm⁻¹ is damped by Grimme's formula. All the methods share these terms.", "rates": "Transition-state theory from the free reactants over each saddle, with Eckart's tunnelling. That is in series with their meeting, as hard spheres 5 Å across, and with the products' parting, by detailed balance with such a meeting (or for a single product, with its falling apart at kT/h). They're forward rates, in the limit of high pressure, with any complex in a steady state. An error of 10 kJ/mol changes one eightfold at 300 °C. The shared entropies' error can be tenfold too, and isn't in the spread."}, "known_errors": ["Against measurements on small molecules, ωB97M-V missed three of our five marks. Its reaction enthalpies are off by 7 kJ/mol on average (8%) in 27 cases with no transition metal, which passed, and by 20 (24%) in 14 with one, which missed. Its 16 rates of abstraction are off threefold on average, which passed. Its 12 other rates are off twentyfold, and their changes between like cases by 106%, which missed. The worst are its only two of transition metals: Ti(NMe2)4 with NH3 is ten million times too slow, for no known reason, and Fe(CO)4 with H2, which changes spin, 20,000 times too fast. Its 20 activation energies are off by 7 kJ/mol (42%), which missed. In that order CCSD(T), which lacks that Ti case, is off by 6%, 16%, elevenfold, eightfold and 21%. Four more cases have no calculated rate. Nearly all the rates are of silanes and germanes, and none is of Mo, W, Ru, Rh or Ir, nor of an exchange between centres, a silylation, an addition to an oxo or a transfer of O.", "In 47 random cases with a rate, most of them small, a separate search from other random starts gave one over ten times higher in 1 (2%), by 300,000 times, and over ten times lower in 2.", "DFT refines only the potential's lowest saddle for a stage, unless that fails. "], "molecules": {"NbH3Cp2": {"spin": "singlet", "reacting_bonds": ["Nb–H 1.74 Å, order 0.85"], "charges_e": ["Nb +0.41"], "dipole_D": 2.47, "symmetry_number": 2}, "OH": {"spin": "doublet", "dipole_D": 1.75, "symmetry_number": 1}, "NbH2Cp2": {"spin": "doublet", "charges_e": ["Nb +0.42"], "dipole_D": 2.42, "symmetry_number": 2}, "H2O": {"spin": "singlet", "reacting_bonds": ["O–H 0.96 Å, order 1.00"], "dipole_D": 2.05, "symmetry_number": 2}}, "reaction_enthalpy_at_298_K_kJ_mol": {"ωB97M-V": -240.8, "PW6B95-D3(BJ)": -233.0, "PBE0-D3(BJ)": -231.3, "r²SCAN-D4": -225.2, "range": "15.6 kJ/mol, 7% of their mean size", "signs": "agree"}, "of_which_zero_point_kJ_mol": 7.6, "reaction_entropy_at_298_K_J_mol_K": 14.3, "ωB97M-V_reaction_free_energy_at_1_bar_kJ_mol": {"100 °C": -246.0, "200 °C": -247.1, "300 °C": -248.2, "400 °C": -249.2}, "paths": [{"whole_spin": "doublet", "tries": 76, "path": "The lowest found. A lower one may exist.", "stages": [{"no_barrier": "On the potential the free reactants can fall together into the products' complex with no barrier. ωB97X-D3(BJ) single points at 15 places on that approach, from +6 to -259 kJ/mol over those molecules in their lowest spins, show none over 4 kJ/mol, though one between two of them wouldn't show, and that functional and basis tend to bind more than ωB97M-V does."}], "lowest_complexes_found": [{"what": "the products' complex", "enthalpy_over_the_free_reactants_at_298_K_kJ_mol": {"ωB97M-V": -264.1, "PW6B95-D3(BJ)": -255.5, "PBE0-D3(BJ)": -256.1, "r²SCAN-D4": -249.4, "range": "14.7 kJ/mol, 6% of their mean size", "signs": "agree"}, "entropy_at_298_K_J_mol_K": -105.0, "parting": ["Nb–H 2.83 Å, order 0.05"], "forming": ["O–H 0.98 Å, order 0.96"], "charge_on_the_first_reactants_atoms_e": 0.17, "spin_on_them": 0.99}]}], "rates": {"no_saddle": "The methods enter only by the reaction's free energy, so their agreement says nothing of the rate's error.", "°C": [100, 200, 300, 400], "log10_rate_constant_cm3_per_molecule_and_s": {"hard spheres": [-9.3, -9.2, -9.2, -9.1]}, "ωB97M-V_log10_chance_per_collision": [0.0, 0.0, 0.0, 0.0], "ωB97M-V_limited_at_300_°C_by": "the reactants' meeting, so this is only a ceiling, and the need to line up can make the real rate far lower"}, "run_times": ["search over shapes, conformers and spins, with the learned potential OrbMol-v2, 4 runs (2 to 24 atoms): 9 to 170 s each on 4 vCPUs (AMD EPYC, Intel Xeon).", "ωB97X-D3(BJ) relaxations and vibrations, and single points in four functionals, in PySCF, 2 runs (23 to 24 atoms): 2,038 to 2,637 s each on 8 vCPUs (AMD EPYC).", "ωB97X-D3(BJ) relaxations and vibrations, and single points in four functionals, in PySCF, 2 runs (2 to 3 atoms): 7 to 18 s each on 4 vCPUs (AMD EPYC).", "search for a reaction's path, with the learned potential OrbMol-v2 (26 atoms): 856 s on 16 vCPUs (AMD EPYC).", "ωB97X-D3(BJ) single points along a path, in PySCF (26 atoms): 2,649 s on 8 vCPUs (AMD EPYC).", "ωB97X-D3(BJ) relaxation of a complex, its vibrations, and single points in four functionals, in PySCF (26 atoms): 6,313 s on 8 vCPUs (Intel Xeon)."]}